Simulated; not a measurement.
{"property": "cleavage with guests", "host": "Mo", "host_structure": "bcc", "plane": "(1 0 0)", "guest": "Hf on Mo sites", "coverage": "2.52 per nm², which is 1 in 4 of the plane's own cells", "series": ["The cleavage of bcc Mo on (1 0 0), with guests on Mo sites, 1 in 4 cells", "The cleavage of bcc Mo on (1 0 0), with Hf on Mo sites"], "definition": "The guests lie in an ordered sheet at the cut. The work of separation is the energy to part the crystal at a cut, per unit area, and so is the sum of the two new faces' energies. The rigid one moves the two sides apart with no atom relaxed, and the traction is its slope with the opening. The relaxed work's change for each guest is the guest's energy on the new face less that in the crystal, which is the segregation energy in Rice and Wang's theory of embrittlement. A negative one weakens the crystal. The number of guests is fixed, as in a fast fracture, and every cell is neutral. The relaxed work takes them from their lowest form in the crystal to their lowest on a face, and the rigid one parts the crystal as it has relaxed around them. The rigid values are those of one cut. The cut one layer further along, or one that leaves the guests on the other half, can be weaker. Other defects of the same atoms in the crystal, such as an interstitial guest beside a vacancy, weren't searched, and may be lower. The z axis is the plane's normal, so a slab's upper face is (1 0 0).", "method": "r²SCAN in VASP 6.6.1 (a patched build), on 40 sites that are 15.8 Å thick, in a cell of 6.30 × 6.30 Å, with about 12.5 Å of vacuum once they're apart. The learned potential PET-MAD ranked the plane's cuts, of which r²SCAN's lowest was taken, and searched the clean faces for a reconstruction in this cell. It then relaxed the guest from the faces' outermost Mo sites, and from each sort of Mo site in the crystal, in 22 relaxations. r²SCAN relaxed the lowest forms, and every value and structure here is DFT's. In the crystal the plane's lattice and the cell's lean were held, and its height relaxed on the coarser mesh, so the traction at no opening isn't quite zero. Moments were tried with the guest in the crystal and on a face. In the guest's relaxations, the host's own atoms were given moments only on a face whose clean form has some. Proposed forms in which a layer peels off, or a whole dense plane of a clean face slides onto other sites, were left out, since in a metastable crystal they begin another phase. The slab's middle, with 8 of its atoms, was held as in the crystal. The rest was relaxed on 18 k-points, and the energy is on 49 k-points, with Methfessel–Paxton smearing of 0.16 eV and, where its faces differ, a dipole correction. A relaxation had that only if the slab has a gap and its two vacuum levels differ by over 1 eV. The closed cell has the same points in the plane, and its cut was opened by lengthening its third vector, with fewer points along that as it opens, which can move the curve's tail by up to 3% of the work. All values are from plane waves to 600 eV and the PAW datasets Mo_sv_GW and Hf_sv_GW. Stresses were corrected for the basis's Pulay stress. Moments, parallel on each face, were tried on any d elements among the atoms that lose bonds. A magnetic state is given if it's over 4 meV lower, so where moments are just setting in, a traction can be too high by a few per cent of the peak. PBEsol, RPBE and r²SCAN+rVV10 repeated the key energies, and the traction at r²SCAN's peak, as single points on its structures, strained to their own lattices, but for r²SCAN+rVV10, which is on r²SCAN's. The other functionals had the starting moments of r²SCAN's magnetic states, and tried no others. Bader's charges are from critic2. Neighbours are listed out to 3.33 Å, or to 1.22 times the nearest one's distance if that is more, and gaps are those on the k-mesh. There is no spin–orbit coupling, zero-point motion or temperature.", "known_errors": "On the cases calculated so far, the main method missed its check against published measurements, most of them taken from abstracts or at second hand: against solutes' measured enthalpies of segregation to elements' surfaces, the sign was right in 63 of 69. The size was off by 85% (0.33 eV) at the median of 30, and typically 1.7 times the measured one, and the order was right in 87% of the pairs whose measurements differ by over 30%. In a few tests, a finer k-mesh, a thicker slab or single points in a second code, our DFT code, moved a guest's change in the relaxed work by about 0.01 eV, or under 1% of its cell's work. A harder search of 9 random cases moved none by over 0.01 eV. Those forms are included, but a face, or a guest on a site, may have a lower one too. The changes in the rigid work and the traction depend far more on the guest's form, and on how it lies to the cut: with N in AlN, two equally low forms give the first as 0.0 and −1.0 eV. ", "doubts": ["Some of these results are doubtful; see the notes after them."], "change_in_the_relaxed_work_eV_per_guest": {"r2SCAN": -0.63, "PBEsol": -0.76, "RPBE": -0.66, "r2SCAN+rVV10": -0.67}, "agreement_on_that_change": "The methods agree on the sign. They span 0.13 eV, or 19% of their mean size.", "change_in_the_relaxed_work_percent": {"r2SCAN": -3.7, "PBEsol": -4.4, "RPBE": -4.4, "r2SCAN+rVV10": -3.6}, "change_in_the_rigid_work_eV_per_guest": {"r2SCAN": -0.78, "PBEsol": -0.85, "RPBE": -0.77, "r2SCAN+rVV10": -0.81}, "change_in_the_peak_traction_percent": {"r2SCAN": -4.4, "PBEsol": -4.7, "RPBE": -5.0, "r2SCAN+rVV10": -4.3}, "agreement_on_the_traction's_change": "The methods agree on the sign. They span 0.7 percentage points, or 15% of their mean size.", "relaxed_work_of_separation_J_per_m2": {"with_guests": {"r2SCAN": 6.55, "PBEsol": 6.77, "RPBE": 5.69, "r2SCAN+rVV10": 7.22}, "clean": {"r2SCAN": 6.81, "PBEsol": 7.08, "RPBE": 5.96, "r2SCAN+rVV10": 7.48}}, "peak_traction_GPa": {"with_guests": {"r2SCAN": 41.0, "PBEsol": 40.2, "RPBE": 35.3, "r2SCAN+rVV10": 42.7}, "clean": {"r2SCAN": 42.9, "PBEsol": 42.2, "RPBE": 37.1, "r2SCAN+rVV10": 44.6}}, "cut": {"bonds_broken_in_the_cell": "16 Mo–Mo of 2.73 Å, 8 Mo–Mo of 3.15 Å", "outermost_atoms": "4 Mo on both faces", "gap_between_its_atomic_planes_ang": 1.58}, "perfect_crystal_r2SCAN": {"space_group": "Im-3m (229)", "conventional_cell_to_which_the_indices_refer": {"a_ang": 3.151}, "atoms": [{"element": "Mo", "neighbours_ang": "8 Mo at 2.729, 6 Mo at 3.151", "bader_charge_e": 0.0}]}, "guest_in_the_crystal_r2SCAN": {"distance_from_the_cut's_middle_ang": 0.81, "neighbours_ang": "8 Mo at 2.774, 4 Mo at 3.151, 2 Mo at 3.177", "bader_charge_e": 1.14, "expansion_along_the_normal_ang": 0.06, "starts_on_the_coarser_mesh": [{"start": "one of the search's", "ended": "as the one given"}], "structure": {"cell_ang": [[6.303, 0.0, 0.0], [0.0, 6.303, 0.0], [0.0, 0.0, 15.819]], "atoms_ang": ["Mo 1.556 -1.556 0.823", "Mo 3.151 -3.151 2.386", "Mo 4.726 -4.726 3.969", "Mo 6.303 -6.303 5.532", "Mo 7.879 -7.879 7.119", "Mo 9.454 -9.454 8.691", "Mo 11.029 -11.029 10.268", "Mo 12.606 -12.606 11.871", "Mo 14.161 -14.161 13.414", "Mo 1.556 1.556 0.823", "Mo 3.151 0.000 2.391", "Mo 4.726 -1.577 3.969", "Mo 6.303 -3.151 5.542", "Mo 7.879 -4.727 7.119", "Mo 9.454 -6.303 8.695", "Mo 11.029 -7.879 10.268", "Mo 12.606 -9.454 11.846", "Mo 14.161 -11.050 13.414", "Mo 15.757 -12.606 15.028", "Mo 4.747 -1.556 0.823", "Mo 6.303 -3.151 2.391", "Mo 7.879 -4.726 3.969", "Mo 9.454 -6.303 5.542", "Mo 11.030 -7.879 7.119", "Mo 12.606 -9.454 8.695", "Mo 14.182 -11.029 10.268", "Mo 15.757 -12.606 11.846", "Mo 17.353 -14.161 13.414", "Mo 18.908 -15.757 15.028", "Mo 4.747 1.556 0.823", "Mo 6.303 0.000 2.366", "Mo 7.879 -1.577 3.969", "Mo 9.454 -3.151 5.546", "Mo 11.030 -4.727 7.119", "Mo 12.606 -6.303 8.705", "Mo 14.182 -7.879 10.268", "Mo 15.757 -9.454 11.851", "Mo 17.353 -11.050 13.414", "Mo 18.908 -12.606 15.028", "Hf 15.757 -15.757 15.028"]}}, "guest_on_a_face_r2SCAN": {"face": "upper", "height_over_the_host's_outermost_atom_ang": 0.33, "neighbours_ang": "1 Mo at 2.829, 2 Mo at 2.844, 1 Mo at 2.857, 2 Mo at 2.985, 1 Mo at 3.322, 2 Mo at 3.366", "bader_charge_e": 0.92, "work_function_eV": {"upper_face": 3.83, "lower_face": 4.01}, "starts_on_the_coarser_mesh": [{"start": "one of the search's", "ended": "as the one given"}], "structure": {"cell_ang": [[6.303, 0.0, 0.0], [0.0, 6.303, 0.0], [0.0, 0.0, 26.7]], "atoms_ang": ["Mo 1.751 -1.399 6.364", "Mo 3.145 -3.159 7.801", "Mo 4.732 -4.723 9.408", "Mo 6.307 -6.300 10.968", "Mo 7.879 -7.879 12.553", "Mo 9.455 -9.455 14.128", "Mo 11.028 -11.038 15.707", "Mo 12.598 -12.615 17.292", "Mo 14.182 -14.174 18.872", "Mo 1.402 1.401 6.365", "Mo 3.167 0.013 7.799", "Mo 4.728 -1.576 9.408", "Mo 6.307 -3.148 10.964", "Mo 7.879 -4.728 12.553", "Mo 9.455 -6.303 14.128", "Mo 11.024 -7.886 15.698", "Mo 12.615 -9.451 17.258", "Mo 14.166 -11.046 18.884", "Mo 15.898 -12.432 20.275", "Mo 4.555 -1.748 6.367", "Mo 6.316 -3.137 7.799", "Mo 7.878 -4.729 9.405", "Mo 9.459 -6.300 10.964", "Mo 11.030 -7.879 12.553", "Mo 12.606 -9.455 14.128", "Mo 14.181 -11.032 15.708", "Mo 15.761 -12.597 17.258", "Mo 17.316 -14.199 18.846", "Mo 19.083 -15.617 20.275", "Mo 4.904 1.750 6.364", "Mo 6.297 -0.007 7.800", "Mo 7.883 -1.572 9.408", "Mo 9.456 -3.151 10.966", "Mo 11.030 -4.728 12.553", "Mo 12.606 -6.303 14.128", "Mo 14.174 -7.882 15.707", "Mo 15.752 -9.460 17.310", "Mo 17.341 -11.030 18.872", "Mo 18.724 -12.791 20.304", "Hf 15.739 -15.776 20.632"]}}, "clean_slab_r2SCAN": {"work_function_eV": 3.97, "largest_move_from_the_crystal's_sites_ang": 0.27, "gain_over_the_plane's_own_cell_by_reconstructing_J_per_m2": 0.15}, "rigid_opening_with_guests_r2SCAN": {"columns": ["opening_ang", "energy_J_per_m2", "traction_GPa", "largest_moment_muB"], "rows": ["0 | 0.0 | -0.1 | –", "0.25 | 0.433 | 29.7 | –", "0.45 | 1.138 | 39.1 | –", "0.61 | 1.783 | 41.0 | –", "0.65 | 1.947 | 40.9 | –", "0.9 | 2.939 | 37.8 | –", "1.4 | 4.552 | 27.2 | –", "2.2 | 6.073 | 12.4 | 0.86", "apart | 7.257 | – | 1.12"]}, "rigid_opening_clean_r2SCAN": {"columns": ["opening_ang", "energy_J_per_m2", "traction_GPa", "largest_moment_muB"], "rows": ["0 | 0.0 | -0.46 | –", "0.25 | 0.418 | 31.0 | –", "0.45 | 1.153 | 40.9 | –", "0.65 | 2.0 | 42.9 | –", "0.9 | 3.052 | 40.6 | –", "1.4 | 4.792 | 29.3 | –", "2.2 | 6.391 | 12.4 | 0.62", "apart | 7.573 | – | 0.74"]}, "notes_on_the_results": {"doubts": ["From either of two starts, a single point for PBEsol's value kept under half the moments of the state that it repeats, so it may be another magnetic state's.", "From either of two starts, a single point for RPBE's value kept under half the moments of the state that it repeats, so it may be another magnetic state's.", "r²SCAN gave the host's atoms at the faces moments of up to 1.12 μB, though the crystal isn't a magnet. It tends to overstate metals' magnetism."]}, "run_times": ["r²SCAN relaxation of the crystal, in VASP (1 atoms): 178 s on 16 vCPUs (AMD EPYC).", "a search of cuts and their faces on the learned potential PET-MAD (10 atoms): 68 s on 16 vCPUs (Intel Xeon).", "r²SCAN relaxation of a slab, in VASP (10 atoms): 504 s on 16 vCPUs (AMD EPYC).", "r²SCAN trial of moments, in VASP (10 atoms): 2,384 s on 16 vCPUs (AMD EPYC).", "r²SCAN relaxation of a slab, from a shake, in VASP (10 atoms): 1,091 s on 16 vCPUs (AMD EPYC).", "a search of faces in a wider cell on the learned potential PET-MAD (40 atoms): 252 s on 16 vCPUs (Intel Xeon).", "r²SCAN relaxation of a slab, in VASP, 3 runs (40 atoms): 1,081 to 5,962 s each on 32 vCPUs (AMD EPYC).", "r²SCAN trial of moments, in VASP, 3 runs (40 atoms): 2,649 to 6,161 s each on 32 vCPUs (AMD EPYC).", "r²SCAN relaxation of a slab, from a shake, in VASP (40 atoms): 6,433 s on 32 vCPUs (AMD EPYC).", "a search of a guest's sites on the learned potential PET-MAD (40 atoms): 102 s on 16 vCPUs (AMD EPYC).", "r²SCAN single point of the closed cell, in VASP, 3 runs (40 atoms): 1,000 to 1,833 s each on 32 vCPUs (AMD EPYC).", "r²SCAN single point of a slab, in VASP, 4 runs (40 atoms): 3,921 to 22,810 s each on 32 vCPUs (AMD EPYC, Intel Xeon).", "r²SCAN single point of a partly opened cut, in VASP, 13 runs (40 atoms): 1,356 to 10,697 s each on 32 vCPUs (AMD EPYC, Intel Xeon).", "PBEsol relaxation of the crystal, in VASP (1 atoms): 78 s on 16 vCPUs (AMD EPYC).", "PBEsol single point of the closed cell, in VASP, 2 runs (40 atoms): 855 to 1,000 s each on 32 vCPUs (AMD EPYC, Intel Xeon).", "PBEsol single point of a slab, in VASP, 6 runs (40 atoms): 1,893 to 7,756 s each on 32 vCPUs (AMD EPYC, Intel Xeon).", "PBEsol single point of a partly opened cut, in VASP, 2 runs (40 atoms): 907 to 1,478 s each on 32 vCPUs (AMD EPYC, Intel Xeon).", "RPBE relaxation of the crystal, in VASP (1 atoms): 36 s on 16 vCPUs (AMD EPYC).", "RPBE single point of the closed cell, in VASP, 2 runs (40 atoms): 942 to 1,043 s each on 32 vCPUs (Intel Xeon).", "RPBE single point of a slab, in VASP, 6 runs (40 atoms): 1,734 to 8,001 s each on 32 vCPUs (AMD EPYC, Intel Xeon).", "RPBE single point of a partly opened cut, in VASP, 2 runs (40 atoms): 847 to 1,262 s each on 32 vCPUs (AMD EPYC).", "r²SCAN+rVV10 single point of the closed cell, in VASP, 2 runs (40 atoms): 1,224 to 1,686 s each on 32 vCPUs (AMD EPYC).", "r²SCAN+rVV10 single point of a slab, in VASP, 4 runs (40 atoms): 1,966 to 6,946 s each on 32 vCPUs (AMD EPYC, Intel Xeon).", "r²SCAN+rVV10 single point of a partly opened cut, in VASP, 2 runs (40 atoms): 1,444 to 1,623 s each on 32 vCPUs (AMD EPYC).", "r²SCAN relaxation of the crystal with its guest, in VASP (40 atoms): 2,652 s on 32 vCPUs (AMD EPYC)."]}